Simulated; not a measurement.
{"series": "Slip in AlB2-type TiB2", "what_changes": "the fault or slip", "about": "These values are gathered from the members' own records, and the series may have further members that aren't given here. A pair of members is compared in the methods that have both. The methods disagree on it if two put it in opposite orders, each by more than any stated margin, and it's otherwise too close to tell if one is within that margin. Signs are counted likewise. A percentage is null where the mean size is within the margin. Agreement between methods doesn't show that they're right.", "quantities": [{"quantity": "the highest energy on the straight path, in mJ/m²", "methods_and_checks": ["r²SCAN relaxed a member in the DFT code, with plane waves and PAW, and any other functional is a single point on that structure, scaled to its own volume but for HSE06 and TASK. The energy of slip hasn't been checked against measurements."], "members": [{"member": "slip by 1/3[1 1 -2 -3] on (0 1 -1 1)", "r2SCAN": 4548.0, "PBEsol": 4441.0, "RPBE": 4183.0, "LDA": 4609.0}, {"member": "slip by 1/3[1 1 -2 0] on (0 0 0 1)", "r2SCAN": 3774.0, "PBEsol": 3973.0, "RPBE": 3503.0, "LDA": 4128.0}, {"member": "slip by 1/3[2 -1 -1 0] on (0 1 -1 1)", "r2SCAN": 4757.0, "PBEsol": 4951.0, "RPBE": 4437.0, "LDA": 5151.0}, {"member": "slip by [0 0 0 1] on (1 1 -2 0)", "r2SCAN": 4606.0, "PBEsol": 4799.0, "RPBE": 4314.0, "LDA": 4978.0}], "agreement": {"margin": 5.0, "all methods": {"on_each_member's_sign": {"agree": 4, "disagree": 0}, "on_each_pair's_order": {"agree": 6, "disagree": 0}}, "PBEsol against r2SCAN": {"on_each_member's_sign": {"agree": 4, "disagree": 0}, "on_each_pair's_order": {"agree": 6, "disagree": 0}, "mean_difference": 120.0, "mean_absolute_difference_as_percent_of_the_mean_size": 3.9, "mean_absolute_difference_in_changes_between_members_as_percent_of_their_mean_size": 30.6}, "RPBE against r2SCAN": {"on_each_member's_sign": {"agree": 4, "disagree": 0}, "on_each_pair's_order": {"agree": 6, "disagree": 0}, "mean_difference": -312.0, "mean_absolute_difference_as_percent_of_the_mean_size": 7.1, "mean_absolute_difference_in_changes_between_members_as_percent_of_their_mean_size": 10.3}, "LDA against r2SCAN": {"on_each_member's_sign": {"agree": 4, "disagree": 0}, "on_each_pair's_order": {"agree": 6, "disagree": 0}, "mean_difference": 295.0, "mean_absolute_difference_as_percent_of_the_mean_size": 6.7, "mean_absolute_difference_in_changes_between_members_as_percent_of_their_mean_size": 33.8}}}, {"quantity": "the highest energy on the path that relaxes sideways, in mJ/m²", "methods_and_checks": ["r²SCAN relaxed a member in the DFT code, with plane waves and PAW, and any other functional is a single point on that structure, scaled to its own volume but for HSE06 and TASK. The energy of slip hasn't been checked against measurements."], "members": [{"member": "slip by 1/3[1 1 -2 0] on (0 0 0 1)", "r2SCAN": 3260.0, "PBEsol": 3455.0, "RPBE": 3052.0, "LDA": 3586.0}, {"member": "slip by [0 0 0 1] on (1 1 -2 0)", "r2SCAN": 4496.0, "PBEsol": 4670.0, "RPBE": 4221.0, "LDA": 4848.0}], "agreement": {"margin": 5.0, "all methods": {"on_each_member's_sign": {"agree": 2, "disagree": 0}, "on_each_pair's_order": {"agree": 1, "disagree": 0}}, "PBEsol against r2SCAN": {"on_each_member's_sign": {"agree": 2, "disagree": 0}, "on_each_pair's_order": {"agree": 1, "disagree": 0}, "mean_difference": 184.0, "mean_absolute_difference_as_percent_of_the_mean_size": 4.8, "mean_absolute_difference_in_changes_between_members_as_percent_of_their_mean_size": 1.7}, "RPBE against r2SCAN": {"on_each_member's_sign": {"agree": 2, "disagree": 0}, "on_each_pair's_order": {"agree": 1, "disagree": 0}, "mean_difference": -242.0, "mean_absolute_difference_as_percent_of_the_mean_size": 6.2, "mean_absolute_difference_in_changes_between_members_as_percent_of_their_mean_size": 5.4}, "LDA against r2SCAN": {"on_each_member's_sign": {"agree": 2, "disagree": 0}, "on_each_pair's_order": {"agree": 1, "disagree": 0}, "mean_difference": 339.0, "mean_absolute_difference_as_percent_of_the_mean_size": 8.7, "mean_absolute_difference_in_changes_between_members_as_percent_of_their_mean_size": 2.1}}}]}